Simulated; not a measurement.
{"material": "I-42d CdSnAs₂(110) on Immm RbO(001)", "family": "junctions of semiconductors and insulators", "design": {"substrate": "RbO", "film": "CdSnAs2", "fit": 1}, "method": "One abrupt interface between two stoichiometric slabs in vacuum, at 0 K, with the film strained to the substrate. Indices are on the axes of each space group's standard setting. Each crystal was relaxed beforehand in r²SCAN+rVV10 in VASP. The learned potential PET-MAD ranked its faces and endings, and with D3 chose the arrangement, and but for magnetic metals and some other magnets set the film's thinning and inner displacements and each slab's far face, which DFT holds as they are. r²SCAN+rVV10 in our DFT code (PAW, 480 eV, dipole correction) relaxed up to 6 Å on each side of the interface, and the same atoms of each slab alone, for up to three pairs of endings. The values are those of the pair with the highest work of separation less the cost of its two cuts, which is the potential's less what the bare slabs gain in DFT. Band edges are those of the unstrained bulk crystals in HSE06, plus any spin–orbit shift from r²SCAN in VASP, lined up by the atoms' potentials in each slab's middle, and followed to the interface along any field there.", "check_against_measurements": {"summary": "The valence offsets were compared with published measurements on 103 pairs, whatever face was measured, and the conduction offsets on 40, many of them derived from measured gaps. They were 0.91 and 0.93 eV off (root mean square). Half of the valence offsets were within 0.38 eV, but 19 missed by over 1 eV, and the worst by 3.9 eV. Sorted afterwards, those with a face that is said to be made neutral by a partly filled plane, or with a warning of a field, did no better than predicting no change, and those with a gap of over 6 eV were about 1.2 eV off. The work and the dipole are unchecked. About a fifth of the library was added after this comparison: most of its magnets, ordered alloys and semimetals, every crystal of over 24 atoms, and those with Pr, Nd or a noble gas.", "properties": {"valence offset": {"bar": "missed, with a mean error in a change of 0.92 eV, against a bar of 0.35 and 1.76 for predicting no change", "least_change_taken_as_resolved": "0.95 eV"}, "conduction offset": {"bar": "missed, with a mean error in a change of 0.70 eV, against a bar of 0.35 and 1.42 for predicting no change", "least_change_taken_as_resolved": "0.95 eV"}}}, "known_limit": "Our DFT code often warns that a k-mesh, which is shifted off Γ, lacks the crystal's symmetry. For 107 bulk crystals with that warning, the HSE06 gaps were within 0.1 eV of VASP's. Its effect on the slabs is untested.", "warnings": ["Nothing tests how far the two crystals would react in time, or whether this interface could be grown. Other faces, endings or oxygen contents can give very different values."], "caution": "Some of these results are doubtful; see the notes after them.", "substrate": {"formula": "RbO", "space_group": "Immm", "lattice_lengths_A": [4.14, 5.951, 7.025], "face": "(001)", "cells_in_the_ending": 1, "outer_planes_before_relaxing": "Rb, O₂ at 1.7 Å (the cut goes through a plane of Rb₂, and leaves it partly filled, with Rb)", "on_the_relaxed_bare_face": "each element's outermost atom lies at a depth of 0.0 Å for Rb and 1.5 Å for O", "hse06_gap_eV": 3.5, "r2scan_rvv10_gap_without_spin_orbit_coupling_eV": 2.21, "spin_orbit_coupling_included": true, "bare_ionisation_energy_eV": 2.19, "bare_electron_affinity_eV": -1.31}, "film": {"formula": "CdSnAs2", "space_group": "I-42d", "lattice_lengths_A": [6.121, 6.121, 11.989], "face": "(110)", "cells_in_the_ending": 1, "outer_planes_before_relaxing": "CdSnAs₂, CdSnAs₂ at 2.2 Å", "on_the_relaxed_bare_face": "each element's outermost atom lies at a depth of 0.0 Å for As, 1.0 Å for Sn and 1.0 Å for Cd", "note": "The lattice lengths are the unstrained crystal's, and the bare levels the strained film's.", "hse06_gap_eV": 0.19, "r2scan_rvv10_gap_without_spin_orbit_coupling_eV": 0.05, "spin_orbit_coupling_included": true, "bare_ionisation_energy_eV": 5.05, "bare_electron_affinity_eV": 4.85}, "fit": "1 cell of CdSnAs₂(110) on 2 of RbO(001), with [1-1-1] along [110], in 49.3 Å² and 92 atoms; the film is strained by −0.7% and −4.3% in the plane and +1.8% along its normal", "values": {"valence_offset_eV": 0.24, "conduction_offset_eV": -3.06, "work_of_separation_J_per_m2": 0.43, "shortest_distance_across_A": 3.53, "interface_dipole_eV": 3.1, "alignment": "straddling (type I), with the lower conduction edge in CdSnAs₂ and the higher valence edge in CdSnAs₂"}, "standard_errors": {"valence_offset_eV": 0.2, "conduction_offset_eV": 0.2, "interface_dipole_eV": 0.2}, "definitions": {"valence_offset_eV": "The film's valence edge less the substrate's.", "conduction_offset_eV": "The film's conduction edge less the substrate's.", "work_of_separation_J_per_m2": "The energy to part the interface into two relaxed slabs, with the film still strained.", "shortest_distance_across_A": "The shortest distance between an atom of the substrate and one of the film.", "interface_dipole_eV": "How far joining raises the film's levels against the substrate's, from where a common vacuum level puts them.", "standard_errors": "Rough allowances for tied endings, a field in a slab, charge in r²SCAN's bands or a semimetal's gap on the k-mesh. They aren't statistical, and leave out the method's own error."}, "search": ["the learned potential PET-MAD, with D3's dispersion, relaxed 32 placings, and has a work of separation of 0.58 J/m² for this one", "RbO ends, before relaxing and in one cell of its face, in Rb, O₂ at 1.7 Å (the cut goes through a plane of Rb₂, and leaves it partly filled, with Rb)", "CdSnAs₂ ends, before relaxing and in one cell of its face, in CdSnAs₂, CdSnAs₂ at 2.2 Å"], "other_endings": [], "bonding": "shortest distance across 3.53 Å (As–Rb, the film's atom first); contacts within 1.17 times their covalent radii and 0.7 Å of both atoms' shortest: As–Rb 8.1 per nm² at 3.53–3.96 Å, Sn–Rb 4.1 per nm² at 3.89 Å, Cd–Rb 4.1 per nm² at 4.12–4.16 Å", "structure": {"cell_A": [[4.14, 5.951, 0.0], [-4.14, 5.951, 0.0], [0.0, 0.0, 60.48]], "symbols": "Rb O O Rb Rb O O Rb Rb O O Rb Rb O O Rb Rb O O Rb Rb O O Rb Rb O O Rb Rb O O Rb Rb O O Rb Rb O O Rb Rb O O Rb Rb O O Rb As Cd Sn As As Cd Sn As As Cd Sn As As Cd Sn As As Cd Sn As As Cd Sn As As Cd Sn As As Cd Sn As As Cd Sn As As Cd Sn As As Cd Sn As", "substrate_atoms": 48, "positions_from_the_learned_potential_A": [[-0.01, 5.94, 7.52], [2.06, 5.19, 9.1], [-2.08, 6.7, 9.09], [-0.01, 5.95, 10.83], [-2.07, 8.92, 10.72], [-0.0, 8.17, 12.52], [-0.0, 9.68, 12.52], [2.07, 2.98, 14.23], [-0.0, 5.95, 14.29], [2.07, 5.19, 16.02], [-2.07, 6.71, 16.02], [-0.0, 5.95, 17.74], [2.07, 2.98, 17.81], [-0.0, 8.17, 19.53], [-0.0, 9.68, 19.53], [2.07, 2.98, 21.25], [-0.0, 5.95, 21.32], [2.07, 5.2, 22.99], [-2.07, 6.7, 22.99], [0.0, 5.95, 24.88], [2.04, 2.99, 24.72], [-0.03, 2.23, 26.39], [-0.02, 3.71, 26.43], [-2.06, 8.86, 28.08], [4.13, 5.94, 7.52], [-2.08, 5.19, 9.1], [2.06, 6.7, 9.09], [4.13, 5.95, 10.83], [2.07, 8.92, 10.72], [-0.0, 2.22, 12.52], [-0.0, 3.72, 12.52], [2.07, 8.93, 14.23], [4.14, 5.95, 14.29], [-2.07, 5.19, 16.02], [2.07, 6.71, 16.02], [4.14, 5.95, 17.74], [2.07, 8.93, 17.81], [-0.0, 2.22, 19.53], [-0.0, 3.73, 19.53], [2.07, 8.93, 21.25], [4.14, 5.95, 21.32], [-2.07, 5.21, 22.99], [2.07, 6.7, 22.99], [-0.0, 0.0, 24.87], [-2.07, 2.99, 24.71], [-0.01, 8.19, 26.35], [-0.02, 9.67, 26.38], [2.02, 8.93, 28.09], [2.05, 6.0, 52.96], [0.03, 4.7, 52.02], [-0.13, 10.7, 52.06], [-2.14, 6.07, 52.65], [0.04, 8.82, 50.29], [2.02, 7.12, 50.54], [-2.08, 7.32, 50.35], [-0.09, 2.81, 50.25], [-2.12, 5.88, 48.14], [-0.06, 10.27, 48.08], [-0.08, 4.28, 48.11], [1.98, 5.85, 48.16], [-0.08, 2.84, 45.95], [-2.13, 7.24, 45.91], [1.99, 7.26, 45.93], [-0.06, 8.82, 45.91], [2.01, 5.85, 43.74], [-0.06, 4.27, 43.74], [-0.08, 10.23, 43.72], [-2.14, 5.81, 43.7], [-0.08, 8.79, 41.55], [2.01, 7.24, 41.51], [-2.15, 7.26, 41.53], [-0.06, 2.87, 41.5], [-2.13, 5.85, 39.34], [-0.06, 10.22, 39.33], [-0.08, 4.28, 39.31], [2.0, 5.81, 39.3], [-0.08, 2.84, 37.14], [-2.13, 7.24, 37.1], [1.99, 7.26, 37.12], [-0.06, 8.82, 37.1], [2.03, 5.85, 34.89], [-0.07, 4.31, 35.0], [-0.05, 10.24, 34.94], [-2.14, 5.87, 34.87], [-0.02, 8.75, 32.79], [2.0, 7.1, 32.55], [-2.19, 7.35, 32.71], [-0.18, 2.9, 32.74], [-2.14, 6.07, 30.39], [-0.15, 10.68, 31.1], [-0.0, 4.78, 31.0], [2.0, 5.99, 30.09]], "relaxed_positions_A": [[-0.01, 5.94, 7.52], [2.06, 5.19, 9.1], [-2.08, 6.7, 9.09], [-0.01, 5.95, 10.83], [-2.07, 8.92, 10.72], [-0.0, 8.17, 12.52], [-0.0, 9.68, 12.52], [2.07, 2.98, 14.23], [0.0, 5.95, 14.29], [2.07, 5.19, 16.02], [-2.07, 6.71, 16.02], [0.0, 5.95, 17.74], [2.07, 2.98, 17.81], [0.0, 8.17, 19.53], [0.0, 9.68, 19.53], [2.07, 2.98, 21.25], [0.0, 5.95, 21.32], [2.07, 5.21, 23.02], [-2.07, 6.7, 23.02], [-0.0, 5.94, 24.89], [2.04, 2.98, 24.69], [-0.04, 2.24, 26.36], [-0.03, 3.69, 26.41], [-2.08, 8.81, 28.06], [4.13, 5.94, 7.52], [-2.08, 5.19, 9.1], [2.06, 6.7, 9.09], [4.13, 5.95, 10.83], [2.07, 8.92, 10.72], [-0.0, 2.22, 12.52], [-0.0, 3.72, 12.52], [2.07, 8.93, 14.23], [4.14, 5.95, 14.29], [-2.07, 5.19, 16.02], [2.07, 6.71, 16.02], [4.14, 5.95, 17.74], [2.07, 8.93, 17.81], [0.0, 2.22, 19.53], [0.0, 3.73, 19.53], [2.07, 8.93, 21.25], [4.14, 5.95, 21.32], [-2.07, 5.21, 23.02], [2.07, 6.69, 23.02], [-0.01, -0.01, 24.88], [-2.09, 2.98, 24.68], [-0.02, 8.19, 26.33], [-0.03, 9.64, 26.36], [2.01, 8.88, 28.07], [2.08, 6.01, 53.01], [0.06, 4.71, 52.06], [-0.1, 10.71, 52.1], [-2.1, 6.09, 52.69], [0.07, 8.83, 50.33], [2.05, 7.13, 50.58], [-2.05, 7.33, 50.39], [-0.06, 2.82, 50.3], [-2.08, 5.89, 48.19], [-0.03, 10.28, 48.13], [-0.05, 4.29, 48.15], [2.01, 5.87, 48.2], [-0.04, 2.85, 46.0], [-2.09, 7.26, 45.96], [2.03, 7.27, 45.98], [-0.03, 8.83, 45.95], [2.04, 5.86, 43.79], [-0.02, 4.28, 43.78], [-0.04, 10.24, 43.76], [-2.11, 5.82, 43.75], [-0.04, 8.8, 41.59], [2.05, 7.26, 41.55], [-2.11, 7.27, 41.57], [-0.03, 2.88, 41.55], [-2.1, 5.86, 39.38], [-0.02, 10.23, 39.38], [-0.04, 4.29, 39.36], [2.03, 5.82, 39.34], [-0.04, 2.85, 37.19], [-2.09, 7.26, 37.15], [2.03, 7.27, 37.17], [-0.03, 8.83, 37.14], [2.06, 5.87, 34.94], [-0.04, 4.32, 35.02], [-0.01, 10.26, 34.99], [-2.11, 5.9, 34.91], [0.01, 8.77, 32.84], [2.03, 7.09, 32.56], [-2.17, 7.37, 32.75], [-0.15, 2.92, 32.78], [-2.1, 6.09, 30.45], [-0.11, 10.71, 31.14], [0.01, 4.64, 30.84], [2.03, 6.01, 30.13]], "largest_force_eV_per_A": 0.046}, "notes_on_the_results": {"warnings": ["Alone, the slab of RbO has states deep in its gap, as a face that isn't fully reconstructed does. Its bare levels, the dipole and the work may therefore be far from a real surface's, and so may the line-up where the crystals hardly bond.", "r²SCAN inverts CdSnAs₂'s bands, at least with spin–orbit coupling, so its shifts are those of its p and s levels at Γ, which were told apart once beforehand. Its edges are less sure for that.", "In r²SCAN's narrower gaps the two crystals' bands overlap, so charge that passes between them may make the offsets too small."]}, "run_times": ["structure search with the learned potential PET-MAD and D3 (92 atoms): 181 s on 16 vCPUs (AMD EPYC).", "r²SCAN+rVV10 potentials and edges of a bulk crystal in our DFT code, 2 runs (4 to 8 atoms): 5 to 7 s each on 16 vCPUs (AMD EPYC).", "HSE06 band edges of a bulk crystal in our DFT code, 2 runs (4 to 8 atoms): 6 to 13 s each on 16 vCPUs (AMD EPYC).", "r²SCAN+rVV10 relaxation of a slab in our DFT code, 3 runs (48 to 92 atoms): 626 to 5,942 s each on 16 vCPUs (AMD EPYC).", "r²SCAN+rVV10 single point of a slab in our DFT code, 2 runs (48 to 92 atoms): 94 to 1,135 s each on 16 vCPUs (AMD EPYC).", "r²SCAN+rVV10 relaxation of a slab in our DFT code (44 atoms): 87 s on 16 vCPUs (AMD EPYC).", "r²SCAN+rVV10 single point of a slab in our DFT code (44 atoms): 33 s on 16 vCPUs (AMD EPYC)."]}